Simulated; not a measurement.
{"material": "I-42d CdSiAs₂(110) on P-3m1 CaCd₂P₂(10-11)", "family": "junctions of semiconductors and insulators", "design": {"substrate": "CaCd2P2", "film": "CdSiAs2", "fit": 1}, "method": "One abrupt interface between two stoichiometric slabs in vacuum, at 0 K, with the film strained to the substrate. Indices are on the axes of each space group's standard setting. Each crystal was relaxed beforehand in r²SCAN+rVV10 in VASP. The learned potential PET-MAD ranked its faces and endings, and with D3 chose the arrangement, and but for magnetic metals and some other magnets set the film's thinning and inner displacements and each slab's far face, which DFT holds as they are. r²SCAN+rVV10 in our DFT code (PAW, 480 eV, dipole correction) relaxed up to 6 Å on each side of the interface, and the same atoms of each slab alone, for up to three pairs of endings. The values are those of the pair with the highest work of separation less the cost of its two cuts, which is the potential's less what the bare slabs gain in DFT. Band edges are those of the unstrained bulk crystals in HSE06, plus any spin–orbit shift from r²SCAN in VASP, lined up by the atoms' potentials in each slab's middle, and followed to the interface along any field there.", "check_against_measurements": {"summary": "The valence offsets were compared with published measurements on 103 pairs, whatever face was measured, and the conduction offsets on 40, many of them derived from measured gaps. They were 0.91 and 0.93 eV off (root mean square). Half of the valence offsets were within 0.38 eV, but 19 missed by over 1 eV, and the worst by 3.9 eV. Sorted afterwards, those with a face that is said to be made neutral by a partly filled plane, or with a warning of a field, did no better than predicting no change, and those with a gap of over 6 eV were about 1.2 eV off. The work and the dipole are unchecked. About a fifth of the library was added after this comparison: most of its magnets, ordered alloys and semimetals, every crystal of over 24 atoms, and those with Pr, Nd or a noble gas.", "properties": {"valence offset": {"bar": "missed, with a mean error in a change of 0.92 eV, against a bar of 0.35 and 1.76 for predicting no change", "least_change_taken_as_resolved": "0.95 eV"}, "conduction offset": {"bar": "missed, with a mean error in a change of 0.70 eV, against a bar of 0.35 and 1.42 for predicting no change", "least_change_taken_as_resolved": "0.95 eV"}}}, "known_limit": "Our DFT code often warns that a k-mesh, which is shifted off Γ, lacks the crystal's symmetry. For 107 bulk crystals with that warning, the HSE06 gaps were within 0.1 eV of VASP's. Its effect on the slabs is untested.", "warnings": ["Nothing tests how far the two crystals would react in time, or whether this interface could be grown. Other faces, endings or oxygen contents can give very different values."], "substrate": {"formula": "CaCd2P2", "space_group": "P-3m1", "lattice_lengths_A": [4.277, 4.277, 7.011], "face": "(10-11)", "cells_in_the_ending": 1, "outer_planes_before_relaxing": "Cd, P at 0.7 Å, Ca at 1.0 Å, P at 1.3 Å", "on_the_relaxed_bare_face": "each element's outermost atom lies at a depth of 0.0 Å for Cd, 0.2 Å for P and 0.6 Å for Ca", "hse06_gap_eV": 1.62, "r2scan_rvv10_gap_without_spin_orbit_coupling_eV": 1.33, "spin_orbit_coupling_included": true, "bare_ionisation_energy_eV": 4.32, "bare_electron_affinity_eV": 2.7}, "film": {"formula": "CdSiAs2", "space_group": "I-42d", "lattice_lengths_A": [5.9, 5.9, 10.918], "face": "(110)", "cells_in_the_ending": 1, "outer_planes_before_relaxing": "CdSiAs, As at 0.3 Å, CdSiAs at 2.2 Å, As at 2.4 Å", "on_the_relaxed_bare_face": "each element's outermost atom lies at a depth of 0.0 Å for As, 0.9 Å for Cd and 1.0 Å for Si", "note": "The lattice lengths are the unstrained crystal's, and the bare levels the strained film's.", "hse06_gap_eV": 1.45, "r2scan_rvv10_gap_without_spin_orbit_coupling_eV": 1.13, "spin_orbit_coupling_included": true, "bare_ionisation_energy_eV": 5.32, "bare_electron_affinity_eV": 3.86}, "fit": "3 cells of CdSiAs₂(110) on 4 of CaCd₂P₂(10-11), with [1-10] along [2-1-1-3], in 135.7 Å² and 272 atoms; the film is strained by +1.3% and −2.0% in the plane and +0.1% along its normal", "values": {"valence_offset_eV": -0.13, "conduction_offset_eV": -0.3, "work_of_separation_J_per_m2": 0.52, "shortest_distance_across_A": 2.3, "interface_dipole_eV": 0.86, "alignment": "between types I and II, as the two valence edges are nearly level"}, "standard_errors": {}, "definitions": {"valence_offset_eV": "The film's valence edge less the substrate's.", "conduction_offset_eV": "The film's conduction edge less the substrate's.", "work_of_separation_J_per_m2": "The energy to part the interface into two relaxed slabs, with the film still strained.", "shortest_distance_across_A": "The shortest distance between an atom of the substrate and one of the film.", "interface_dipole_eV": "How far joining raises the film's levels against the substrate's, from where a common vacuum level puts them."}, "search": ["the learned potential PET-MAD, with D3's dispersion, relaxed 32 placings, and has a work of separation of 0.56 J/m² for this one", "CaCd₂P₂ ends, before relaxing and in one cell of its face, in Cd, P at 0.7 Å, Ca at 1.0 Å, P at 1.3 Å", "CdSiAs₂ ends, before relaxing and in one cell of its face, in CdSiAs, As at 0.3 Å, CdSiAs at 2.2 Å, As at 2.4 Å"], "other_endings": [], "bonding": "shortest distance across 2.30 Å (Si–P, the film's atom first); contacts within 1.17 times their covalent radii and 0.7 Å of both atoms' shortest: Si–P 0.7 per nm² at 2.30 Å, As–P 0.7 per nm² at 2.55 Å, As–Cd 2.2 per nm² at 2.58–2.87 Å, As–Ca 1.5 per nm² at 2.85–3.19 Å, Cd–P 0.7 per nm² at 2.86 Å, Si–Cd 0.7 per nm² at 2.87 Å, Cd–Cd 1.5 per nm² at 2.91–3.36 Å, Cd–Ca 0.7 per nm² at 3.55 Å", "structure": {"cell_A": [[2.139, 7.929, 0.0], [-14.971, 7.929, 0.0], [0.0, 0.0, 60.48]], "symbols": "Cd P Ca P Cd Cd P Ca P Cd Cd P Ca P Cd Cd P Ca P Cd Cd P Ca P Cd Cd P Ca P Cd Cd P Ca P Cd Cd P Ca P Cd Cd P Ca P Cd Cd P Ca P Cd Cd P Ca P Cd Cd P Ca P Cd Cd P Ca P Cd Cd P Ca P Cd Cd P Ca P Cd Cd P Ca P Cd Cd P Ca P Cd Cd P Ca P Cd Cd P Ca P Cd Cd P Ca P Cd Cd P Ca P Cd Cd P Ca P Cd Cd P Ca P Cd Cd P Ca P Cd Cd P Ca P Cd Cd P Ca P Cd Cd P Ca P Cd Cd P Ca P Cd As Cd Si As As Cd Si As As Cd Si As As Cd Si As As Cd Si As As Cd Si As As Cd Si As As Cd Si As As Cd Si As As Cd Si As As Cd Si As As Cd Si As As Cd Si As As Cd Si As As Cd Si As As Cd Si As As Cd Si As As Cd Si As As Cd Si As As Cd Si As As Cd Si As As Cd Si As As Cd Si As As Cd Si As As Cd Si As As Cd Si As As Cd Si As As Cd Si As As Cd Si As As Cd Si As As Cd Si As As Cd Si As As Cd Si As", "substrate_atoms": 140, "positions_from_the_learned_potential_A": [[-10.69, 10.01, 7.86], [-8.55, 11.4, 8.05], [-10.7, 13.43, 8.49], [-10.7, 7.53, 8.64], [-8.56, 8.71, 9.52], [-8.55, 11.71, 10.64], [-10.69, 13.05, 11.39], [-10.69, 7.19, 11.7], [-8.56, 9.28, 12.03], [-10.69, 10.61, 12.69], [-10.69, 13.47, 13.97], [-10.69, 6.87, 14.66], [-8.55, 8.94, 14.96], [-10.69, 11.0, 15.27], [-8.55, 12.34, 15.96], [-10.69, 7.27, 17.24], [-8.55, 8.6, 17.93], [-10.69, 10.67, 18.24], [-8.55, 12.73, 18.55], [-10.69, 14.07, 19.24], [-8.55, 9.0, 20.52], [-10.69, 10.34, 21.21], [-8.55, 12.4, 21.51], [-10.69, 14.46, 21.82], [-10.69, 7.87, 22.51], [-10.69, 10.73, 23.79], [-8.54, 12.07, 24.38], [-10.69, 14.14, 24.71], [-10.66, 8.3, 25.06], [-8.55, 9.67, 25.82], [-8.54, 12.59, 26.91], [-10.68, 13.89, 27.54], [-10.73, 7.96, 28.01], [-8.58, 10.09, 28.38], [-10.7, 11.49, 28.66], [-6.41, 10.01, 7.86], [-6.41, 3.47, 8.05], [-8.56, 5.5, 8.49], [-6.42, 7.53, 8.64], [-4.28, 8.71, 9.52], [-6.42, 3.78, 10.64], [-8.55, 5.12, 11.39], [-6.42, 7.19, 11.7], [-4.28, 9.28, 12.03], [-6.42, 10.61, 12.69], [-8.55, 5.54, 13.97], [-6.42, 6.87, 14.66], [-4.28, 8.94, 14.96], [-6.42, 11.0, 15.27], [-6.42, 4.41, 15.96], [-6.42, 7.27, 17.24], [-4.28, 8.6, 17.93], [-6.42, 10.67, 18.24], [-6.42, 4.8, 18.55], [-8.55, 6.14, 19.24], [-4.28, 9.0, 20.52], [-6.42, 10.34, 21.21], [-6.42, 4.47, 21.51], [-8.55, 6.53, 21.82], [-6.42, 7.87, 22.51], [-6.42, 10.73, 23.79], [-6.41, 4.05, 24.66], [-8.54, 6.19, 24.83], [-6.4, 8.29, 25.13], [-4.27, 9.56, 25.89], [-6.44, 4.58, 27.28], [-8.6, 5.94, 27.76], [-6.51, 7.96, 28.1], [-4.11, 9.89, 28.82], [-6.75, 11.69, 29.2], [0.0, 2.09, 7.86], [-12.83, 11.4, 8.05], [-0.0, 5.5, 8.49], [-12.83, 15.46, 8.64], [-12.83, 8.71, 9.52], [-12.83, 11.71, 10.64], [0.0, 5.12, 11.39], [-12.83, 15.12, 11.7], [-12.83, 9.28, 12.03], [0.0, 2.68, 12.69], [-0.0, 5.54, 13.97], [-12.83, 14.8, 14.66], [-12.83, 8.94, 14.96], [-0.0, 3.07, 15.27], [-12.83, 12.34, 15.96], [-12.83, 15.2, 17.24], [-12.83, 8.6, 17.93], [-0.0, 2.74, 18.24], [-12.83, 12.73, 18.55], [0.0, 6.14, 19.24], [-12.83, 9.0, 20.52], [0.0, 2.41, 21.21], [-12.83, 12.4, 21.51], [-0.0, 6.53, 21.82], [-12.83, 15.8, 22.51], [-0.0, 2.8, 23.79], [-12.83, 12.09, 24.35], [-0.03, 6.18, 24.81], [0.02, 0.35, 25.02], [-12.83, 9.63, 25.7], [-12.85, 12.55, 26.9], [0.04, 5.89, 27.7], [-14.89, 7.91, 27.94], [-12.79, 10.07, 28.2], [0.16, 3.49, 29.0], [-2.14, 10.01, 7.86], [-2.14, 3.47, 8.05], [-4.28, 5.5, 8.49], [-2.14, 7.53, 8.64], [-0.0, 8.71, 9.52], [-2.14, 3.78, 10.64], [-4.28, 5.12, 11.39], [-2.14, 7.19, 11.7], [-2.14, 1.35, 12.03], [-4.28, 2.68, 12.69], [-4.28, 5.54, 13.97], [-2.14, 6.87, 14.66], [-0.0, 8.94, 14.96], [-4.28, 3.07, 15.27], [-2.14, 4.41, 15.96], [-2.14, 7.27, 17.24], [0.0, 8.6, 17.93], [-4.28, 2.74, 18.24], [-2.14, 4.8, 18.55], [-4.28, 6.14, 19.24], [-0.0, 9.0, 20.52], [-4.28, 2.41, 21.21], [-2.14, 4.47, 21.51], [-4.28, 6.53, 21.82], [-2.14, 7.87, 22.51], [-4.28, 2.8, 23.79], [-2.17, 4.13, 24.5], [-4.28, 6.16, 24.89], [-2.18, 8.24, 25.13], [-2.15, 1.62, 25.73], [-2.11, 4.51, 27.15], [-4.32, 5.75, 28.19], [-1.99, 7.79, 28.28], [-1.98, 1.98, 28.22], [-4.02, 3.28, 29.23], [-11.0, 13.15, 52.62], [-11.49, 7.01, 51.7], [-10.45, 11.22, 51.65], [-12.09, 9.59, 52.1], [-0.13, 0.12, 50.21], [-12.06, 13.48, 50.14], [-6.87, 12.23, 50.06], [-9.79, 6.51, 49.79], [-11.99, 9.13, 48.11], [-10.03, 10.87, 47.93], [-11.11, 6.96, 47.91], [-10.79, 13.39, 47.78], [-9.71, 6.79, 46.02], [-13.23, 9.57, 45.84], [-7.88, 8.27, 45.85], [1.95, 7.8, 45.68], [-10.88, 13.09, 43.93], [-11.09, 6.93, 43.77], [-10.02, 10.91, 43.75], [-11.85, 9.43, 43.59], [-0.09, 0.18, 41.84], [-7.88, 8.25, 41.66], [-13.23, 9.59, 41.68], [-9.81, 6.48, 41.5], [-11.95, 9.12, 39.75], [-10.02, 10.9, 39.59], [-11.09, 6.95, 39.58], [-10.78, 13.4, 39.41], [-9.71, 6.79, 37.66], [-13.23, 9.57, 37.49], [-7.88, 8.27, 37.5], [1.95, 7.8, 37.33], [-10.83, 13.1, 35.6], [-11.04, 6.97, 35.42], [-10.02, 10.91, 35.41], [-11.87, 9.45, 35.24], [-0.12, 0.15, 33.5], [-12.12, 13.5, 33.34], [-13.3, 9.62, 33.35], [-9.75, 6.47, 33.15], [-12.24, 8.97, 31.33], [-10.39, 10.9, 31.65], [-11.64, 6.78, 31.87], [-11.02, 13.38, 30.85], [-6.72, 7.86, 52.62], [-5.07, 9.66, 51.7], [-6.17, 5.93, 51.65], [-7.81, 4.3, 52.1], [-8.68, 10.69, 50.21], [-7.78, 8.19, 50.14], [-2.59, 6.95, 50.06], [-3.37, 9.15, 49.79], [-5.58, 11.77, 48.11], [-5.75, 5.58, 47.93], [-4.69, 9.61, 47.91], [-6.51, 8.1, 47.78], [-3.3, 9.43, 46.02], [-6.81, 12.22, 45.84], [-3.61, 2.98, 45.85], [-8.74, 10.44, 45.68], [-6.6, 7.8, 43.93], [-4.67, 9.58, 43.77], [-5.74, 5.63, 43.75], [-7.57, 4.15, 43.59], [-8.64, 10.75, 41.84], [-3.6, 2.97, 41.66], [-6.81, 12.23, 41.68], [-3.4, 9.12, 41.5], [-5.53, 11.77, 39.75], [-5.74, 5.61, 39.59], [-4.68, 9.59, 39.58], [-6.51, 8.11, 39.41], [-3.3, 9.43, 37.66], [-6.81, 12.22, 37.49], [-3.61, 2.98, 37.5], [-8.74, 10.44, 37.33], [-6.58, 7.81, 35.59], [-4.61, 9.56, 35.32], [-5.74, 5.64, 35.37], [-7.57, 4.13, 35.26], [-8.6, 10.68, 33.52], [-7.71, 8.2, 33.25], [-6.78, 12.21, 33.32], [-3.47, 9.13, 32.95], [-5.41, 11.85, 31.42], [-5.39, 5.8, 30.81], [-4.88, 9.58, 30.99], [-6.64, 8.1, 30.93], [-2.44, 2.58, 52.62], [-0.79, 4.37, 51.7], [0.25, 8.57, 51.65], [-1.4, 6.94, 52.1], [-4.4, 5.4, 50.21], [-3.51, 2.91, 50.14], [-13.28, 9.59, 50.06], [0.9, 3.86, 49.79], [-1.3, 6.48, 48.11], [0.66, 8.22, 47.93], [-0.41, 4.32, 47.91], [-2.23, 2.81, 47.78], [0.98, 4.14, 46.02], [-2.53, 6.93, 45.84], [-12.16, 13.56, 45.85], [-4.47, 5.16, 45.68], [-2.33, 2.51, 43.93], [-0.39, 4.29, 43.77], [0.67, 8.27, 43.75], [-1.16, 6.79, 43.59], [-4.37, 5.47, 41.84], [-12.16, 13.54, 41.66], [-2.54, 6.95, 41.68], [0.88, 3.84, 41.5], [-1.26, 6.48, 39.75], [0.68, 8.25, 39.59], [-0.4, 4.31, 39.58], [-2.23, 2.82, 39.41], [0.98, 4.14, 37.66], [-2.53, 6.93, 37.49], [-12.16, 13.56, 37.5], [-4.47, 5.16, 37.33], [-2.29, 2.52, 35.64], [-0.4, 4.35, 35.43], [0.64, 8.24, 35.41], [-1.23, 6.82, 35.2], [-4.43, 5.49, 33.4], [-3.82, 2.97, 33.62], [-2.57, 6.97, 33.22], [0.85, 3.89, 33.18], [-1.43, 6.52, 31.2], [0.23, 8.52, 31.59], [-0.56, 4.3, 31.3], [-2.51, 3.07, 31.41]], "relaxed_positions_A": [[-10.69, 10.01, 7.86], [-8.55, 11.4, 8.05], [-10.7, 13.43, 8.49], [-10.7, 7.53, 8.64], [-8.56, 8.71, 9.52], [-8.55, 11.71, 10.64], [-10.69, 13.05, 11.39], [-10.69, 7.19, 11.7], [-8.56, 9.28, 12.03], [-10.69, 10.61, 12.69], [-10.69, 13.47, 13.97], [-10.69, 6.87, 14.66], [-8.55, 8.94, 14.96], [-10.69, 11.0, 15.27], [-8.55, 12.34, 15.96], [-10.69, 7.27, 17.24], [-8.55, 8.6, 17.93], [-10.69, 10.67, 18.24], [-8.55, 12.73, 18.55], [-10.69, 14.07, 19.24], [-8.55, 9.0, 20.52], [-10.69, 10.34, 21.21], [-8.55, 12.4, 21.51], [-10.69, 14.46, 21.82], [-10.69, 7.87, 22.51], [-10.69, 10.73, 23.79], [-8.55, 12.08, 24.39], [-10.69, 14.14, 24.71], [-10.69, 8.28, 25.09], [-8.56, 9.64, 25.79], [-8.51, 12.53, 26.91], [-10.67, 13.81, 27.68], [-10.7, 7.93, 28.07], [-8.54, 10.07, 28.36], [-10.74, 11.25, 28.63], [-6.41, 10.01, 7.86], [-6.41, 3.47, 8.05], [-8.56, 5.5, 8.49], [-6.42, 7.53, 8.64], [-4.28, 8.71, 9.52], [-6.42, 3.78, 10.64], [-8.55, 5.12, 11.39], [-6.42, 7.19, 11.7], [-4.28, 9.28, 12.03], [-6.42, 10.61, 12.69], [-8.55, 5.54, 13.97], [-6.42, 6.87, 14.66], [-4.28, 8.94, 14.96], [-6.42, 11.0, 15.27], [-6.42, 4.41, 15.96], [-6.42, 7.27, 17.24], [-4.28, 8.6, 17.93], [-6.42, 10.67, 18.24], [-6.42, 4.8, 18.55], [-8.55, 6.14, 19.24], [-4.28, 9.0, 20.52], [-6.42, 10.34, 21.21], [-6.42, 4.47, 21.51], [-8.55, 6.53, 21.82], [-6.42, 7.87, 22.51], [-6.42, 10.73, 23.79], [-6.41, 4.06, 24.66], [-8.55, 6.2, 24.82], [-6.4, 8.28, 25.13], [-4.26, 9.58, 25.85], [-6.47, 4.53, 27.29], [-8.6, 5.95, 27.75], [-6.48, 7.95, 28.07], [-4.06, 9.92, 28.77], [-6.83, 11.79, 29.26], [0.0, 2.09, 7.86], [-12.83, 11.4, 8.05], [-0.0, 5.5, 8.49], [-12.83, 15.46, 8.64], [-12.83, 8.71, 9.52], [-12.83, 11.71, 10.64], [0.0, 5.12, 11.39], [-12.83, 15.12, 11.7], [-12.83, 9.28, 12.03], [0.0, 2.68, 12.69], [0.0, 5.54, 13.97], [-12.83, 14.8, 14.66], [-12.83, 8.94, 14.96], [0.0, 3.07, 15.27], [-12.83, 12.34, 15.96], [-12.83, 15.2, 17.24], [-12.83, 8.6, 17.93], [0.0, 2.74, 18.24], [-12.83, 12.73, 18.55], [0.0, 6.14, 19.24], [-12.83, 9.0, 20.52], [0.0, 2.41, 21.21], [-12.83, 12.4, 21.51], [0.0, 6.53, 21.82], [-12.83, 15.8, 22.51], [0.0, 2.8, 23.79], [-12.83, 12.09, 24.38], [-0.03, 6.17, 24.81], [0.0, 0.29, 25.04], [-12.86, 9.61, 25.69], [-12.9, 12.48, 26.93], [0.03, 5.79, 27.85], [-14.93, 7.86, 27.96], [-12.89, 10.0, 28.23], [0.0, 3.4, 29.03], [-2.14, 10.01, 7.86], [-2.14, 3.47, 8.05], [-4.28, 5.5, 8.49], [-2.14, 7.53, 8.64], [-0.0, 8.71, 9.52], [-2.14, 3.78, 10.64], [-4.28, 5.12, 11.39], [-2.14, 7.19, 11.7], [-2.14, 1.35, 12.03], [-4.28, 2.68, 12.69], [-4.28, 5.54, 13.97], [-2.14, 6.87, 14.66], [0.0, 8.94, 14.96], [-4.28, 3.07, 15.27], [-2.14, 4.41, 15.96], [-2.14, 7.27, 17.24], [0.0, 8.6, 17.93], [-4.28, 2.74, 18.24], [-2.14, 4.8, 18.55], [-4.28, 6.14, 19.24], [0.0, 9.0, 20.52], [-4.28, 2.41, 21.21], [-2.14, 4.47, 21.51], [-4.28, 6.53, 21.82], [-2.14, 7.87, 22.51], [-4.28, 2.8, 23.79], [-2.16, 4.12, 24.51], [-4.3, 6.17, 24.86], [-2.18, 8.21, 25.14], [-2.14, 1.61, 25.72], [-2.13, 4.52, 27.1], [-4.32, 5.79, 28.14], [-2.03, 7.79, 28.22], [-2.03, 1.89, 28.24], [-4.03, 3.35, 29.11], [-10.86, 13.34, 52.55], [-11.34, 7.2, 51.63], [-10.3, 11.41, 51.57], [-11.95, 9.78, 52.02], [0.02, 0.31, 50.14], [-11.92, 13.67, 50.07], [-6.73, 12.42, 49.99], [-9.65, 6.7, 49.72], [-11.85, 9.32, 48.04], [-9.89, 11.06, 47.85], [-10.96, 7.16, 47.83], [-10.65, 13.58, 47.71], [-9.57, 6.98, 45.95], [-13.09, 9.76, 45.77], [-7.74, 8.46, 45.78], [2.09, 7.99, 45.61], [-10.74, 13.28, 43.86], [-10.95, 7.12, 43.7], [-9.88, 11.1, 43.68], [-11.71, 9.62, 43.52], [0.05, 0.37, 41.77], [-7.74, 8.44, 41.59], [-13.09, 9.78, 41.6], [-9.67, 6.67, 41.43], [-11.81, 9.31, 39.68], [-9.88, 11.09, 39.52], [-10.95, 7.14, 39.5], [-10.64, 13.59, 39.34], [-9.57, 6.98, 37.59], [-13.09, 9.76, 37.42], [-7.74, 8.46, 37.43], [2.09, 7.99, 37.25], [-10.71, 13.28, 35.54], [-10.86, 7.11, 35.29], [-9.89, 11.09, 35.35], [-11.72, 9.6, 35.19], [0.04, 0.39, 33.47], [-11.72, 13.84, 33.16], [-13.11, 9.81, 33.28], [-9.67, 6.64, 32.96], [-12.12, 9.12, 31.29], [-10.3, 11.16, 31.5], [-11.74, 6.84, 31.84], [-10.89, 13.65, 30.21], [-6.58, 8.05, 52.55], [-4.93, 9.85, 51.63], [-6.03, 6.12, 51.57], [-7.67, 4.49, 52.02], [-8.54, 10.88, 50.14], [-7.64, 8.38, 50.07], [-2.45, 7.14, 49.99], [-3.23, 9.34, 49.72], [-5.43, 11.96, 48.04], [-5.61, 5.77, 47.85], [-4.55, 9.8, 47.83], [-6.37, 8.29, 47.71], [-3.16, 9.62, 45.95], [-6.67, 12.41, 45.77], [-3.46, 3.18, 45.78], [-8.6, 10.63, 45.61], [-6.46, 7.99, 43.86], [-4.53, 9.77, 43.7], [-5.6, 5.82, 43.68], [-7.43, 4.34, 43.52], [-8.5, 10.94, 41.77], [-3.46, 3.16, 41.59], [-6.67, 12.43, 41.6], [-3.26, 9.31, 41.43], [-5.39, 11.96, 39.68], [-5.6, 5.8, 39.52], [-4.53, 9.78, 39.5], [-6.36, 8.3, 39.34], [-3.16, 9.62, 37.59], [-6.67, 12.41, 37.42], [-3.46, 3.18, 37.43], [-8.6, 10.63, 37.25], [-6.46, 7.99, 35.49], [-4.49, 9.74, 35.25], [-5.61, 5.81, 35.3], [-7.44, 4.31, 35.18], [-8.53, 10.9, 33.41], [-7.69, 8.39, 33.2], [-6.68, 12.41, 33.26], [-3.3, 9.34, 32.86], [-5.33, 11.97, 31.35], [-5.41, 5.92, 30.78], [-4.78, 9.7, 30.94], [-6.57, 8.27, 30.9], [-2.3, 2.77, 52.55], [-0.65, 4.56, 51.63], [0.39, 8.76, 51.57], [-1.25, 7.13, 52.02], [-4.26, 5.59, 50.14], [-3.37, 3.1, 50.07], [-13.14, 9.78, 49.99], [1.04, 4.05, 49.72], [-1.16, 6.67, 48.04], [0.8, 8.42, 47.85], [-0.27, 4.51, 47.83], [-2.09, 3.0, 47.71], [1.12, 4.34, 45.95], [-2.39, 7.12, 45.77], [-12.02, 13.75, 45.78], [-4.33, 5.35, 45.61], [-2.18, 2.71, 43.86], [-0.25, 4.48, 43.7], [0.81, 8.46, 43.68], [-1.02, 6.98, 43.52], [-4.22, 5.66, 41.77], [-12.02, 13.73, 41.59], [-2.39, 7.14, 41.6], [1.02, 4.03, 41.43], [-1.11, 6.67, 39.68], [0.82, 8.44, 39.52], [-0.26, 4.5, 39.5], [-2.09, 3.02, 39.34], [1.12, 4.34, 37.59], [-2.39, 7.12, 37.42], [-12.02, 13.75, 37.43], [-4.33, 5.35, 37.25], [-2.12, 2.72, 35.54], [-0.2, 4.55, 35.33], [0.79, 8.44, 35.36], [-1.07, 7.01, 35.14], [-4.3, 5.71, 33.3], [-3.67, 3.19, 33.53], [-2.43, 7.18, 33.2], [1.22, 4.17, 33.1], [-1.31, 6.78, 31.16], [0.43, 8.68, 31.58], [-0.51, 4.63, 31.57], [-2.24, 3.27, 31.2]], "largest_force_eV_per_A": 0.06}, "run_times": ["structure search with the learned potential PET-MAD and D3 (272 atoms): 786 s on 16 vCPUs (Intel Xeon).", "r²SCAN+rVV10 potentials and edges of a bulk crystal in our DFT code, 2 runs (5 to 8 atoms): 6 to 9 s each on 16 vCPUs (AMD EPYC, Intel Xeon).", "HSE06 band edges of a bulk crystal in our DFT code, 2 runs (5 to 8 atoms): 10 to 12 s each on 16 vCPUs (AMD EPYC).", "r²SCAN+rVV10 relaxation of a slab in our DFT code, 4 runs (132 to 272 atoms): 170 to 4,049 s each on 16 vCPUs (AMD EPYC).", "r²SCAN+rVV10 single point of a slab in our DFT code (272 atoms): 653 s on 60 vCPUs (Intel Xeon).", "r²SCAN+rVV10 single point of a slab in our DFT code, 2 runs (132 to 140 atoms): 221 to 677 s each on 16 vCPUs (AMD EPYC, Intel Xeon)."]}